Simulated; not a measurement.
{"film": "amorphous In–Zn oxide (In:Zn = 1:1)", "defect": "two H in an oxygen vacancy", "series": "Pairs of H in oxygen vacancies in amorphous In–Zn oxide (In:Zn = 1:1), from site to site", "method": "Plane-wave PAW DFT in our DFT code, at the one k-point (¼, ¼, ¼) and at the film's own fixed lattice. r²SCAN found the structures, with the middle of a smooth cutoff at 330 eV in the searches and then at 540 eV. HSE06, DD-PBE0 and HISS are single points at those structures, at 510 eV. DD-PBE0 has 1/ε∞ = 0.248 of exact exchange, by the film's calculated ε∞, and HISS is a double range-separated hybrid. An even number of electrons was relaxed without spin, and then tested for a lower magnetic state in r²SCAN, but in the hybrids only at saddles with a narrow gap. \"HSE06, relaxed\" is no single point, but has each structure converged again in HSE06. At each charge DFT relaxed starting structures about the site, and for a full shell that stayed there a learned potential proposed more. The lowest form at the site was taken, which needn't be the lowest in the cell. Where hops were searched, it then settled, step by step, into any lower minimum that it reaches with its electrons kept, either over less than 0.2 eV or, if that minimum is no hop away, by a way no higher than its lowest hop. Values are for the settled form unless they say otherwise. At charge 0 only forms with both H on metals were searched, and others may lie lower. At +2, which was searched less widely, the pair is H₂, or one H on metal with a hydroxyl near it. A hop moves an O or H by over 1.5 Å to another site, or changes what an H is bonded to. It keeps any trapped electrons at every minimum and saddle on its way, and in r²SCAN has a barrier back of at least 0.15 eV. Its barrier is r²SCAN's highest saddle over the start, with no zero-point energy or correction for images. Where it has several, those within 0.1 eV of that one were tested too, and some lower ones, as where its prefactor is large. Its rate adds the waiting time over any of them that lengthens the wait by a quarter or more in some method. An untested one may still be the slowest. A rate is along that one way, and counts no time in any minimum but the start. A hop's end may fall further. A single hop may be undone, so these aren't the activation energies of diffusion. Climbing-image nudged elastic bands (NEBs) ran towards the likeliest neighbouring minima. A saddle was sought at each hump, and any that converged was relaxed down both sides, until saddles, or NEBs with no hump, joined the two ends, or a few rounds had run. The lowest hops found are given, with each sort of end in turn. Rates are from harmonic transition-state theory with quantum modes and no thermal expansion, times Skodje and Truhlar's tunnelling factor for a parabolic barrier. A prefactor is one saddle's rate divided by exp(−barrier/kT), so it includes the zero-point energy, which the barrier leaves out. Every method's rate has r²SCAN's prefactor, in which any other mode within 15 cm⁻¹ of zero counts as 15. The modes are the whole cell's, at the lower cutoff. Structures and charges are r²SCAN's. In, Ga and Zn count as bonded to O within 2.65, 2.35 and 2.5 Å, and to H within 2.45, 2.2 and 2.25. A bond to O is broken or made if it passes that by 0.15 Å on both sides. Coordinates are in Å from the O, the vacant site, the H or the middle of two H.", "film's_making": "The film is modelled by 7 cubic, periodic and stoichiometric cells of 162 atoms, with no surface and no hydrogen of their own. A learned potential cooled each from a melt, at 10 K/ps from 1,900 to 700 K, at no pressure. 5 more of this film's cells were dropped for beginning to crystallise. r²SCAN relaxed the cells to zero pressure, though a cube keeps a shear stress of about 1 GPa, and aged them: it put a vacancy (neutral, and +2) or a proton at each O, or a hydride beside each metal atom, relaxed, undid that and relaxed again, and kept any form that was over 0.04 eV lower with no O–O or metal–metal bond. A wider search can still find lower ones. A sputtered or ALD film isn't made so, and its structure may differ.", "known_errors": "At 34 sites r²SCAN's search was repeated with twice the effort and another seed. Of their 50 lowest barriers, 37 stayed within 0.05 eV. The rest moved by a median of 24%, and three several-fold, mostly as the defect began in another form. At the full cutoff and with opposite finite differences, 12 hops' r²SCAN prefactors moved by 0.08 of a decade (root mean square; 20%), but the harmonic approximation itself wasn't tested. Converged again in cells eight times as large, in r²SCAN at the lower cutoff, 61 barriers moved by 0.10 eV (root mean square; 12% of their mean), and most where the defect rearranges the film widely. Nine more had saddles whose filled level lay over r²SCAN's conduction edge or within 0.3 eV of it, and at least four of those ionised. Even with their electrons kept at the defect, the nine fell by 25% on average (17% in HSE06 at those structures), and two by over 75%. At the same structures, 31 r²SCAN barriers differed in VASP by 0.05 eV (root mean square; 6%). Against the RPA at the same structures, 36 barriers of defects with H were on average 12% lower in r²SCAN, and 7 to 8% in HSE06 and DD-PBE0, while HISS's scattered by 12%. For 24 of bare vacancies, the root mean square difference was 5% in HSE06 and DD-PBE0, 10% in r²SCAN and 14% in HISS.", "lab_check": "We found no measured barrier or rate that is known to be this defect's, so these values are unchecked. Models of films' anneals and transistors' drift that were built on like calculations have missed their tests against measurements.", "cell": {"atoms": "In36 Zn36 O90", "side_Å": 12.78, "film's_density_g/cm³": 6.32}, "site": "cell 6, site 82 (In3), an O that was chosen at random, apart from its cell's others", "charges": [{"charge": "0", "start": {"vacant_O_site_in_the_perfect_film": {"its_metals_(and_how_many_O_each_has)": "In at 2.08 Å (5 O), In at 2.12 Å (6 O), In at 2.15 Å (6 O)", "Bader_charge_e": -1.27, "electron's_potential_energy_over_the_mean_at_O_eV": 0.04}, "hydrogen_is": "two H on metals", "hydrogen": [{"nearest_O_Å": 2.658, "its_metals": "In at 1.95 Å (5 O), In at 1.95 Å (5 O)", "other_H_Å": 2.789, "Bader_charge_e": -0.47}, {"nearest_O_Å": 2.707, "its_metals": "Zn at 1.67 Å (3 O), In at 1.93 Å (5 O)", "other_H_Å": 2.789, "Bader_charge_e": -0.46}]}, "search": "61 relaxations at neighbouring places, 19 NEBs and 28 saddles", "ionising": "It can give electrons to the conduction band, as it becomes one H on metal and a hydroxyl. In r²SCAN the lowest such way found has its top 1.19 eV over the start. That is only an upper bound, and has no rate, since the band lies well over its true edge at this k-point.", "hops": [{"hop": "H moves among the metals", "saddles_on_the_way": 2, "H_moves_Å": [0.18, 3.01], "film's_change": {"furthest_move": "O by 1.71 Å", "move_over_0.5_Å": "2 O, 1 Zn and 1 In", "bonds_broken": "3 In–O", "bonds_made": "2 In–O and 1 Zn–O"}, "saddle": {"its_unstable_mode_moves_most": "H", "hydrogen": [{"nearest_O_Å": 2.644, "its_metals": "Zn at 1.83 Å (4 O), In at 1.93 Å (5 O), In at 2.33 Å (5 O)", "other_H_Å": 2.147, "Bader_charge_e": -0.47}, {"nearest_O_Å": 2.512, "its_metals": "In at 1.73 Å (4 O)", "other_H_Å": 2.147, "Bader_charge_e": -0.37}], "atoms_within_3.5_Å_of_the_moving_H_xyz": "H 0.00 0.00 0.00; In 0.79 -0.17 -1.53; H -1.57 1.31 0.66; O 0.66 -1.27 2.06; In -0.41 0.51 2.51; O 2.55 -0.86 -0.23; O -0.96 0.61 -2.54; In -1.57 2.14 -1.09; Zn 2.44 -0.40 1.64; Zn 0.18 -2.78 1.02; O -2.91 -1.31 -1.07; O 1.73 1.19 2.78", "imaginary_wavenumber_cm⁻¹": 196}, "end": {"hydrogen_is": "two H on metals", "hydrogen": [{"nearest_O_Å": 2.76, "its_metals": "In at 1.93 Å (5 O), In at 2.03 Å (5 O)", "other_H_Å": 2.381, "Bader_charge_e": -0.47}, {"nearest_O_Å": 2.447, "its_metals": "In at 1.79 Å (4 O), In at 2.14 Å (4 O)", "other_H_Å": 2.381, "Bader_charge_e": -0.42}]}, "end_over_the_start_eV": {"r²SCAN": 0.61, "HSE06": 0.53, "DD-PBE0": 0.53, "HISS": 0.48, "HSE06, relaxed": 0.52}, "barrier_eV": {"r²SCAN": 0.81, "HSE06": 0.63, "DD-PBE0": 0.64, "HISS": 0.48, "HSE06, relaxed": 0.63}, "barrier's_range_across_methods": {"eV": 0.33, "percent_of_their_mean": 52}, "zero-point_change_eV": 0.02, "other_saddles_that_slow_it": [{"over_r²SCAN's_highest_eV": {"r²SCAN": -0.28, "HSE06": -0.22, "DD-PBE0": -0.21, "HISS": -0.14}, "imaginary_wavenumber_cm⁻¹": 164, "zero-point_change_eV": 0.02, "prefactor_THz": {"100 °C": 0.61, "250 °C": 0.67, "400 °C": 0.69}}], "rates": {"100 °C": {"prefactor_THz": 1.8, "log10_of_the_rate_per_second": {"r²SCAN": 1.3, "HSE06": 3.7, "DD-PBE0": 3.7, "HISS": 5.8, "HSE06, relaxed": 3.8}, "range_in_decades": 4.5, "H's_rate_over_D's": 1.4}, "250 °C": {"prefactor_THz": 2.1, "log10_of_the_rate_per_second": {"r²SCAN": 4.5, "HSE06": 6.2, "DD-PBE0": 6.2, "HISS": 7.7, "HSE06, relaxed": 6.3}, "range_in_decades": 3.2, "H's_rate_over_D's": 1.4}, "400 °C": {"prefactor_THz": 2.2, "log10_of_the_rate_per_second": {"r²SCAN": 6.3, "HSE06": 7.6, "DD-PBE0": 7.6, "HISS": 8.7, "HSE06, relaxed": 7.6}, "range_in_decades": 2.4, "H's_rate_over_D's": 1.3}}, "notes": ["In HISS there is little or no barrier back, so the end wouldn't last.", "Its rates, and H's over D's (in r²SCAN), count the other saddle given too, while the barrier and the prefactor beside them are those of r²SCAN's highest alone. A height over it is from single points at both saddles, as the search left them, with spin tested only at a narrow gap. Relaxed HSE06 takes HSE06's."]}, {"hop": "from two H on metals to one H on metal and a hydroxyl", "saddles_on_the_way": 1, "H_moves_Å": [1.88, 0.22], "film's_change": {"furthest_move": "O by 1.72 Å", "move_over_0.5_Å": "3 O and 3 Zn", "bonds_broken": "1 In–O and 6 Zn–O", "bonds_made": "1 In–O and 4 Zn–O"}, "saddle": {"its_unstable_mode_moves_most": "H", "hydrogen": [{"nearest_O_Å": 1.377, "next_O_Å": 2.87, "between_those_O_Å": 3.69, "nearest_O's_metals": "In at 2.14 Å (5 O), In at 2.15 Å (4 O), In at 2.21 Å (5 O)", "its_metals": "In at 2.04 Å (5 O), In at 2.32 Å (5 O)", "other_H_Å": 2.982, "Bader_charge_e": -0.04}, {"nearest_O_Å": 2.732, "its_metals": "Zn at 1.68 Å (3 O), In at 1.91 Å (5 O)", "other_H_Å": 2.982, "Bader_charge_e": -0.46}], "atoms_within_3.5_Å_of_the_moving_H_xyz": "H 0.00 0.00 0.00; O 0.53 0.50 -1.17; In -0.44 -0.76 1.85; In -1.56 0.77 -1.53; In 0.76 -1.46 -2.17; O 1.77 -0.08 2.25; O 1.31 2.64 0.42; H -0.38 -2.68 -1.24; O -0.87 1.29 2.54; O 0.67 -2.57 1.48; Zn 2.42 -1.69 1.03; O -2.00 2.47 -0.19; O 2.44 -2.13 -0.87; O -1.03 -0.76 -3.11; In 2.26 1.39 -2.09; In 1.15 2.00 2.51", "imaginary_wavenumber_cm⁻¹": 1290}, "end": {"hydrogen_is": "one H on metal and a hydroxyl", "hydrogen": [{"nearest_O_Å": 0.993, "next_O_Å": 1.86, "between_those_O_Å": 2.84, "nearest_O's_metals": "In at 2.16 Å (5 O), In at 2.37 Å (6 O), In at 2.39 Å (5 O)", "other_H_Å": 3.789, "Bader_charge_e": 0.61}, {"nearest_O_Å": 2.706, "its_metals": "Zn at 1.72 Å (3 O), In at 1.88 Å (5 O)", "other_H_Å": 3.789, "Bader_charge_e": -0.45}], "trapped_electrons": {"of_the_highest_filled_level": "In with 3 O has 28% (and gains 0.83 e), Zn with 3 O has 7% (and gains 0.11 e)", "closest_of_those_metals": "In–Zn at 2.69 Å, against 3.38 in the perfect film"}}, "end_over_the_start_eV": {"r²SCAN": -1.02, "HSE06": -1.17, "DD-PBE0": -1.16, "HISS": -1.16, "HSE06, relaxed": -1.18}, "barrier_eV": {"r²SCAN": 1.26, "HSE06": 1.35, "DD-PBE0": 1.38, "HISS": 1.63, "HSE06, relaxed": 1.34}, "barrier's_range_across_methods": {"eV": 0.37, "percent_of_their_mean": 26}, "zero-point_change_eV": -0.05, "rates": {"100 °C": {"prefactor_THz": 69.0, "log10_of_the_rate_per_second": {"HSE06": -4.4, "DD-PBE0": -4.7, "HISS": -8.2, "HSE06, relaxed": -4.3}, "range_in_decades": 3.9, "H's_rate_over_D's": 3.9}, "250 °C": {"prefactor_THz": 23.0, "log10_of_the_rate_per_second": {"HSE06": 0.4, "DD-PBE0": 0.1, "HISS": -2.4, "HSE06, relaxed": 0.4}, "range_in_decades": 2.8, "H's_rate_over_D's": 2.2}, "400 °C": {"prefactor_THz": 15.0, "log10_of_the_rate_per_second": {"HSE06": 3.1, "DD-PBE0": 2.9, "HISS": 1.0, "HSE06, relaxed": 3.1}, "range_in_decades": 2.2, "H's_rate_over_D's": 1.8}}, "notes": ["At the saddle, in r²SCAN, the highest filled level lies over the conduction edge or within 0.3 eV of it, so in a larger cell the band may take its electrons.", "At the end, in r²SCAN, the highest filled level lies over the conduction edge or within 0.3 eV of it, so in a larger cell the band may take its electrons."]}, {"hop": "from two H on metals to H₂", "saddles_on_the_way": 2, "H_moves_Å": [2.31, 3.06], "film's_change": {"furthest_move": "O by 1.55 Å", "move_over_0.5_Å": "8 O, 2 In and 1 Zn", "bonds_broken": "4 In–O and 5 Zn–O", "bonds_made": "3 In–O and 4 Zn–O"}, "saddle": {"its_unstable_mode_moves_most": "H", "hydrogen": [{"nearest_O_Å": 2.784, "its_metals": "In at 2.16 Å (5 O), In at 2.24 Å (5 O)", "other_H_Å": 0.999, "Bader_charge_e": -0.33}, {"nearest_O_Å": 2.625, "its_metals": "In at 1.99 Å (4 O)", "other_H_Å": 0.999, "Bader_charge_e": -0.04}], "atoms_within_3.5_Å_of_the_moving_H_xyz": "H 0.00 0.00 0.00; H -0.38 0.81 0.45; In 1.08 -0.48 -1.60; Zn 0.44 -2.25 0.43; In 0.03 0.46 2.54; O 1.06 -1.31 2.01; In -1.08 2.17 -1.20; O -0.54 0.56 -2.59; O -2.55 -1.40 -1.10; O 2.96 -0.98 -0.19; O -1.96 -0.29 2.46; Zn -3.02 0.81 1.13; Zn 2.88 -0.48 1.66; O -3.07 1.50 -0.74", "imaginary_wavenumber_cm⁻¹": 534}, "end": {"hydrogen_is": "H₂", "hydrogen": [{"nearest_O_Å": 2.015, "other_H_Å": 0.761, "Bader_charge_e": 0.1}, {"nearest_O_Å": 2.703, "other_H_Å": 0.761, "Bader_charge_e": -0.17}], "trapped_electrons": {"of_the_highest_filled_level": "In with 4 O has 19% (and gains 0.69 e), Zn with 3 O has 14% (and gains 0.30 e)", "closest_of_those_metals": "In–Zn at 2.68 Å, against 3.71 in the perfect film"}}, "end_over_the_start_eV": {"r²SCAN": 1.0, "HSE06": 0.85, "DD-PBE0": 0.86, "HISS": 0.84, "HSE06, relaxed": 0.84}, "barrier_eV": {"r²SCAN": 1.46, "HSE06": 1.32, "DD-PBE0": 1.34, "HISS": 1.32, "HSE06, relaxed": 1.31}, "barrier's_range_across_methods": {"eV": 0.15, "percent_of_their_mean": 11}, "zero-point_change_eV": -0.01, "rates": {"100 °C": {"prefactor_THz": 1.5, "log10_of_the_rate_per_second": {"HSE06": -5.7, "DD-PBE0": -5.9, "HISS": -5.7, "HSE06, relaxed": -5.5}, "range_in_decades": 0.4, "H's_rate_over_D's": 2.2}, "250 °C": {"prefactor_THz": 1.1, "log10_of_the_rate_per_second": {"HSE06": -0.7, "DD-PBE0": -0.9, "HISS": -0.7, "HSE06, relaxed": -0.6}, "range_in_decades": 0.3, "H's_rate_over_D's": 1.8}, "400 °C": {"prefactor_THz": 0.95, "log10_of_the_rate_per_second": {"HSE06": 2.1, "DD-PBE0": 1.9, "HISS": 2.1, "HSE06, relaxed": 2.2}, "range_in_decades": 0.2, "H's_rate_over_D's": 1.6}}, "notes": ["At the saddle, in r²SCAN, the highest filled level lies over the conduction edge or within 0.3 eV of it, so in a larger cell the band may take its electrons.", "At the end, in r²SCAN, the highest filled level lies over the conduction edge or within 0.3 eV of it, so in a larger cell the band may take its electrons."]}]}], "note_on_the_runs": "A run of rough relaxations has up to four, with the time of all and the steps of the longest.", "run_times": ["rough r²SCAN relaxations of a search, in our DFT code, 16 runs (163 atoms): 158 to 620 s each on 8 vCPUs (AMD EPYC, Intel Xeon).", "rough r²SCAN bands, with their saddles and descents, in our DFT code, 19 runs (163 atoms): 446 to 2,540 s each on 8 vCPUs (AMD EPYC, Intel Xeon).", "r²SCAN saddle search and single point, in our DFT code, 4 runs (163 atoms): 185 to 208 s each on 8 vCPUs (AMD EPYC).", "single points in HSE06, DD-PBE0, HISS, with the search for lower states, in our DFT code, 6 runs (163 atoms): 35 to 95 s each on one H200.", "HSE06 saddle search and single point, in our DFT code, 3 runs (163 atoms): 27 to 31 s each on one H200.", "r²SCAN relaxation and single point, in our DFT code, 3 runs (163 atoms): 167 to 252 s each on 8 vCPUs (AMD EPYC, Intel Xeon).", "HSE06 relaxation and single point, in our DFT code, 3 runs (163 atoms): 19 to 22 s each on one H200.", "the whole cell's rough r²SCAN force constants, by finite differences, in our DFT code, 4 runs (163 atoms): 164 to 188 s each on one H200.", "the whole cell's rough r²SCAN force constants, by finite differences, in our DFT code (163 atoms): 170 s on one H100.", "single points in r²SCAN, HSE06, DD-PBE0, HISS, with the search for lower states, in our DFT code, 2 runs (163 atoms): 42 to 56 s each on one H100."]}